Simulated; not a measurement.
{"material": "P6₃/mmc Ti₂InN(0001) on F-43m AgI(111)B", "family": "metals on semiconductors and insulators", "design": {"substrate": "AgI", "film": "Ti2InN", "fit": 1}, "method": "One abrupt interface between two stoichiometric slabs in vacuum, at 0 K, with the film strained to the substrate. Indices are on the axes of each space group's standard setting. Each crystal was relaxed beforehand in r²SCAN+rVV10 in VASP. The learned potential PET-MAD ranked its faces and endings, and with D3 chose the arrangement, and but for magnetic metals and some other magnets set the film's thinning and inner displacements and each slab's far face, which DFT holds as they are. r²SCAN+rVV10 in our DFT code (PAW, 480 eV, dipole correction) relaxed up to 6 Å on each side of the interface, and the same atoms of each slab alone, for up to three pairs of endings. The values are those of the pair with the highest work of separation less the cost of its two cuts, which is the potential's less what the bare slabs gain in DFT. Band edges are those of the unstrained bulk crystals in HSE06, plus any spin–orbit shift from r²SCAN in VASP, lined up by the atoms' potentials in each slab's middle, and followed to the interface along any field there.", "check_against_measurements": {"summary": "The barriers were compared with published measurements on 249 pairs, whatever face was measured and with a pair's two barriers related by its measured gap, and were 0.45 eV off for electrons and 0.53 for holes (root mean square), with the largest misses on wide gaps. Their differences between two substrates under one metal beat predicting none, though for electrons only narrowly without the gaps of over 5 eV, but those between two metals on one substrate didn't: they were 0.44 eV off against 0.38, though 70% of those measured at 0.2 eV or more had the right sign. The works were compared with those of 62 pairs, mostly from liquid drops on ceramics or glass and then raised by 28% (the median by which the solid metals' calculated surface energies exceed their liquids' measured surface tensions), and were 0.76 J/m² too high on average, most of all on nitrides, SiC and diamond, and their differences were worse than predicting none (1.04 against 0.54 J/m²). The dipole is unchecked. Where two metals' barriers were calculated to differ by 0.65 eV or more, the measured difference was typically a third of that, so a ranking of metals is the calculation's, and may not hold in real contacts. The 25 electron barriers that were calculated at 0.6 eV or less, with 1.5 eV or more for holes, were 0.5 eV too low on average. About a fifth of the library was added after this comparison: most of its magnets, ordered alloys and semimetals, every crystal of over 24 atoms, and those with Pr, Nd or a noble gas. Eleven electron barriers with those metals, seven of them Cr's, were then 0.77 eV off, or 0.43 without Cr on BN, which was 2.2 eV too low. Three more were stopped unfinished.", "properties": {"electron barrier": {"bar": "missed, with an error in a change of substrate of 0.63 eV, against a bar of 0.40 and 1.31 for predicting no change", "least_change_taken_as_resolved": "0.65 eV"}, "hole barrier": {"bar": "missed, with an error in a change of substrate of 0.80 eV, against a bar of 0.40 and 1.71 for predicting no change", "least_change_taken_as_resolved": "0.8 eV"}}, "failed": {"a barrier's change between two metals on one substrate": "an error of 0.44 eV, against a bar of 0.40 and 0.38 for predicting no change", "work of separation": "an error in a change of 1.04 J/m², against a bar of 0.45 and 0.54 for predicting no change"}}, "known_limit": "Against measurements of liquid metals on crystals with a gap, this method's works of separation did worse than predicting no change. They are those of ideal, clean faces, and can be many times the measured ones, above all on diamond, SiC and nitrides. Our DFT code often warns that a k-mesh, which is shifted off Γ, lacks the crystal's symmetry. For 107 bulk crystals with that warning, the HSE06 gaps were within 0.1 eV of VASP's. Its effect on the slabs is untested.", "warnings": ["Nothing tests how far the two crystals would react in time, or whether this interface could be grown. Other faces, endings or oxygen contents can give very different values."], "caution": "Some of these results are doubtful; see the notes after them.", "substrate": {"formula": "AgI", "space_group": "F-43m", "lattice_lengths_A": [6.512, 6.512, 6.512], "face": "(111)B", "cells_in_the_ending": 4, "outer_planes_before_relaxing": "I₃, Ag₄ at 0.9 Å", "on_the_relaxed_bare_face": "each element's outermost atom lies at a depth of 0.0 Å for I and 1.2 Å for Ag", "hse06_gap_eV": 2.28, "r2scan_rvv10_gap_without_spin_orbit_coupling_eV": 1.75, "spin_orbit_coupling_included": true, "bare_ionisation_energy_eV": 6.19, "bare_electron_affinity_eV": 3.91}, "film": {"formula": "Ti2InN", "space_group": "P6_3/mmc", "lattice_lengths_A": [3.065, 3.065, 13.999], "face": "(0001)", "cells_in_the_ending": 1, "outer_planes_before_relaxing": "Ti, N at 1.1 Å, Ti at 2.2 Å", "on_the_relaxed_bare_face": "each element's outermost atom lies at a depth of 0.0 Å for Ti, 1.1 Å for N and 4.6 Å for In", "note": "The lattice lengths are the unstrained crystal's, and the bare levels the strained film's.", "bare_work_function_eV": 4.87}, "fit": "9 cells of Ti₂InN(0001) on 4 of AgI(111)B, with [1-210] along [10-1], in 73.5 Å² and 120 atoms; the film is strained by +0.2% and +0.2% in the plane and +0.0% along its normal", "values": {"electron_barrier_eV": 0.64, "hole_barrier_eV": 1.63, "work_of_separation_J_per_m2": 2.55, "shortest_distance_across_A": 2.76, "interface_dipole_eV": 0.32}, "standard_errors": {}, "definitions": {"electron_barrier_eV": "The substrate's conduction edge less the Fermi level.", "hole_barrier_eV": "The Fermi level less the substrate's valence edge.", "work_of_separation_J_per_m2": "The energy to part the interface into two relaxed slabs, with the film still strained.", "shortest_distance_across_A": "The shortest distance between an atom of the substrate and one of the film.", "interface_dipole_eV": "How far joining raises the film's levels against the substrate's, from where a common vacuum level puts them."}, "search": ["the learned potential PET-MAD, with D3's dispersion, relaxed 64 placings of 4 pairs of endings, and has a work of separation of 2.81 J/m² for this one", "AgI(111)B is made neutral by a partly filled outer plane, and ends, before relaxing and in 4 cells of its face, in I₃, Ag₄ at 0.9 Å", "Ti₂InN ends, before relaxing and in one cell of its face, in Ti, N at 1.1 Å, Ti at 2.2 Å"], "other_endings": [], "bonding": "shortest distance across 2.76 Å (Ti–I, the film's atom first); contacts within 1.17 times their covalent radii and 0.7 Å of both atoms' shortest: Ti–I 12.3 per nm² at 2.76–2.89 Å, Ti–Ag 16.3 per nm² at 2.78–3.09 Å", "structure": {"cell_A": [[9.21, 0.0, 0.0], [-4.605, 7.976, 0.0], [0.0, 0.0, 50.4]], "symbols": "I Ag Ag Ag Ag I I I I Ag Ag Ag Ag I I I I Ag Ag Ag Ag I I I I Ag Ag Ag Ag I I I I Ag Ag Ag Ag I I I I Ag Ag Ag Ag I I I In Ti N Ti In Ti N Ti In Ti N Ti In Ti N Ti In Ti N Ti In Ti N Ti In Ti N Ti In Ti N Ti In Ti N Ti In Ti N Ti In Ti N Ti In Ti N Ti In Ti N Ti In Ti N Ti In Ti N Ti In Ti N Ti In Ti N Ti In Ti N Ti", "substrate_atoms": 48, "positions_from_the_learned_potential_A": [[-0.64, 5.52, 7.63], [1.88, 1.88, 11.88], [0.67, 6.46, 9.65], [6.83, 2.36, 12.1], [4.64, 6.1, 12.15], [2.33, 7.59, 11.45], [4.34, 3.42, 11.38], [-2.13, 7.25, 11.4], [-0.06, 3.75, 11.49], [4.6, 2.66, 14.16], [2.3, 6.65, 14.16], [-0.0, 2.66, 14.16], [-2.3, 6.65, 14.16], [0.0, 0.0, 15.1], [6.91, 3.99, 15.1], [4.6, 0.0, 15.1], [2.3, 3.99, 15.1], [-2.3, 3.99, 17.92], [-0.0, 0.0, 17.92], [2.3, 3.99, 17.92], [4.6, 0.0, 17.92], [2.3, 1.33, 18.86], [0.0, 5.32, 18.86], [6.91, 1.33, 18.86], [4.6, 5.32, 18.86], [0.0, 5.32, 21.68], [2.3, 1.33, 21.68], [4.6, 5.32, 21.68], [6.91, 1.33, 21.68], [4.6, 2.66, 22.62], [2.3, 6.65, 22.62], [-0.0, 2.66, 22.62], [-2.3, 6.65, 22.62], [1.73, 6.24, 25.33], [5.05, 2.87, 25.44], [-2.49, 6.9, 25.43], [0.15, 2.21, 25.41], [-1.78, 4.21, 26.16], [4.15, 7.61, 26.29], [2.4, 3.72, 26.31], [4.53, 0.13, 26.32], [3.14, 7.03, 28.97], [-1.02, 4.66, 28.96], [0.24, 7.12, 29.0], [1.74, 4.49, 28.99], [1.8, 0.95, 29.03], [5.04, 4.8, 29.05], [6.79, 1.83, 29.04], [5.0, 4.55, 42.77], [5.0, 2.79, 40.32], [3.46, 3.67, 39.21], [5.0, 4.56, 38.11], [5.0, 2.79, 35.76], [5.0, 4.56, 33.39], [3.46, 3.67, 32.29], [5.0, 2.79, 31.17], [-2.67, 7.21, 42.77], [-2.68, 5.45, 40.32], [5.0, 6.33, 39.21], [-2.68, 7.22, 38.11], [-2.68, 5.45, 35.76], [-2.69, 7.22, 33.41], [4.99, 6.33, 32.3], [-2.62, 5.45, 31.25], [3.47, 1.89, 42.77], [3.46, 0.13, 40.32], [1.93, 1.01, 39.21], [3.46, 1.9, 38.11], [3.46, 0.13, 35.76], [3.47, 1.91, 33.39], [1.92, 1.02, 32.36], [3.44, 0.13, 31.22], [-1.14, 4.55, 42.77], [-1.14, 2.79, 40.32], [6.53, 3.67, 39.21], [-1.14, 4.56, 38.11], [-1.14, 2.79, 35.76], [-1.14, 4.56, 33.42], [6.53, 3.67, 32.28], [-1.11, 2.84, 31.25], [0.4, 7.21, 42.77], [0.39, 5.45, 40.32], [-1.14, 6.33, 39.21], [0.39, 7.22, 38.11], [0.39, 5.45, 35.76], [0.39, 7.24, 33.41], [-1.13, 6.35, 32.34], [0.39, 5.45, 31.23], [6.54, 1.89, 42.77], [6.53, 0.13, 40.32], [5.0, 1.01, 39.21], [6.53, 1.9, 38.11], [6.53, 0.13, 35.76], [6.53, 1.91, 33.38], [4.99, 1.02, 32.29], [6.53, 0.1, 31.23], [1.93, 4.55, 42.77], [1.93, 2.79, 40.32], [0.39, 3.67, 39.21], [1.93, 4.56, 38.11], [1.93, 2.79, 35.76], [1.94, 4.55, 33.41], [0.41, 3.68, 32.34], [1.92, 2.77, 31.22], [3.47, 7.21, 42.77], [3.46, 5.45, 40.32], [1.93, 6.33, 39.21], [3.46, 7.22, 38.11], [3.46, 5.45, 35.76], [3.46, 7.22, 33.41], [1.92, 6.33, 32.34], [3.44, 5.46, 31.23], [0.4, 1.89, 42.77], [0.39, 0.13, 40.32], [8.07, 1.01, 39.21], [0.39, 1.9, 38.11], [0.39, 0.13, 35.76], [0.38, 1.9, 33.41], [8.07, 1.02, 32.3], [0.39, 0.12, 31.25]], "relaxed_positions_A": [[-0.64, 5.52, 7.63], [1.88, 1.88, 11.88], [0.67, 6.46, 9.65], [6.83, 2.36, 12.1], [4.64, 6.1, 12.15], [2.33, 7.59, 11.45], [4.34, 3.42, 11.38], [-2.13, 7.25, 11.4], [-0.06, 3.75, 11.49], [4.6, 2.66, 14.16], [2.3, 6.65, 14.16], [0.0, 2.66, 14.16], [-2.3, 6.65, 14.16], [0.0, 0.0, 15.1], [6.91, 3.99, 15.1], [4.6, 0.0, 15.1], [2.3, 3.99, 15.1], [-2.3, 3.99, 17.92], [0.0, 0.0, 17.92], [2.3, 3.99, 17.92], [4.6, 0.0, 17.92], [2.3, 1.33, 18.86], [0.0, 5.32, 18.86], [6.91, 1.33, 18.86], [4.6, 5.32, 18.86], [0.0, 5.32, 21.68], [2.3, 1.33, 21.68], [4.6, 5.32, 21.68], [6.91, 1.33, 21.68], [4.6, 2.66, 22.62], [2.3, 6.65, 22.62], [0.0, 2.66, 22.62], [-2.3, 6.65, 22.62], [1.78, 6.26, 25.36], [5.02, 2.85, 25.45], [-2.48, 6.9, 25.43], [0.16, 2.24, 25.42], [-1.84, 4.18, 26.15], [4.21, 7.66, 26.27], [2.39, 3.74, 26.28], [4.53, 0.11, 26.28], [3.19, 7.07, 28.99], [-1.05, 4.62, 29.01], [0.27, 7.08, 29.03], [1.74, 4.53, 29.03], [1.88, 0.99, 29.1], [5.0, 4.76, 29.1], [6.7, 1.81, 29.11], [5.0, 4.56, 42.86], [4.99, 2.79, 40.4], [3.46, 3.68, 39.3], [4.99, 4.57, 38.2], [4.99, 2.8, 35.84], [4.99, 4.56, 33.45], [3.45, 3.67, 32.34], [4.99, 2.79, 31.23], [-2.68, 7.22, 42.86], [-2.68, 5.45, 40.4], [4.99, 6.34, 39.3], [-2.68, 7.22, 38.2], [-2.69, 5.46, 35.84], [-2.68, 7.21, 33.47], [5.0, 6.34, 32.34], [-2.64, 5.47, 31.29], [3.46, 1.9, 42.86], [3.46, 0.13, 40.4], [1.92, 1.02, 39.3], [3.46, 1.91, 38.2], [3.45, 0.14, 35.84], [3.49, 1.92, 33.46], [1.93, 1.02, 32.4], [3.44, 0.13, 31.27], [-1.14, 4.56, 42.86], [-1.15, 2.79, 40.4], [6.52, 3.68, 39.3], [-1.15, 4.57, 38.2], [-1.15, 2.8, 35.84], [-1.15, 4.56, 33.46], [6.53, 3.68, 32.31], [-1.11, 2.82, 31.29], [0.39, 7.22, 42.86], [0.39, 5.45, 40.4], [-1.15, 6.34, 39.3], [0.39, 7.22, 38.2], [0.38, 5.46, 35.84], [0.4, 7.23, 33.46], [-1.14, 6.36, 32.38], [0.38, 5.45, 31.27], [6.53, 1.9, 42.86], [6.53, 0.13, 40.4], [4.99, 1.02, 39.3], [6.53, 1.91, 38.2], [6.52, 0.14, 35.84], [6.52, 1.91, 33.45], [4.98, 1.01, 32.34], [6.54, 0.1, 31.26], [1.93, 4.56, 42.86], [1.92, 2.79, 40.4], [0.39, 3.68, 39.3], [1.92, 4.57, 38.2], [1.92, 2.8, 35.84], [1.94, 4.57, 33.46], [0.41, 3.68, 32.38], [1.91, 2.77, 31.27], [3.46, 7.22, 42.86], [3.46, 5.45, 40.4], [1.92, 6.34, 39.3], [3.46, 7.22, 38.2], [3.45, 5.46, 35.84], [3.47, 7.22, 33.47], [1.92, 6.33, 32.36], [3.44, 5.48, 31.26], [0.39, 1.9, 42.86], [0.39, 0.13, 40.4], [8.06, 1.02, 39.3], [0.39, 1.91, 38.2], [0.38, 0.14, 35.84], [0.39, 1.91, 33.48], [8.07, 1.02, 32.35], [0.38, 0.14, 31.27]], "largest_force_eV_per_A": 0.021}, "notes_on_the_results": {"warnings": ["The slab of AgI carries a field, by which its levels are put 0.13 eV higher at the interface than in its middle. The values are less sure for that.", "Alone, the slab of AgI has states deep in its gap, as a face that isn't fully reconstructed does. Its bare levels, the dipole and the work may therefore be far from a real surface's, and so may the line-up where the crystals hardly bond.", "The joined cell has rearranged, moving an atom of Ag in AgI by 1.7 Å, and another search could end elsewhere.", "In the joined cell, through much of the slab of AgI, some distances between neighbours have changed by about 0.9 Å beyond any strain, so it may no longer have the structure that is named."]}, "run_times": ["structure search with the learned potential PET-MAD and D3 (120 atoms): 284 s on 16 vCPUs (AMD EPYC).", "r²SCAN+rVV10 potentials and edges of a bulk crystal in our DFT code (2 atoms): 6 s on 16 vCPUs (AMD EPYC).", "HSE06 band edges of a bulk crystal in our DFT code (2 atoms): 8 s on 16 vCPUs (AMD EPYC).", "r²SCAN+rVV10 relaxation of a slab in our DFT code, 3 runs (48 to 120 atoms): 67 to 604 s each on 16 vCPUs (Intel Xeon).", "r²SCAN+rVV10 single point of a slab in our DFT code, 3 runs (48 to 120 atoms): 99 to 815 s each on 16 vCPUs (Intel Xeon)."]}